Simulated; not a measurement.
{"reaction": "TaF5 + SiH2Cl2 → TaHF4 + SiHCl2F", "what": "Exchange of ligands in the gas: F on Ta changes places with H on the Si of SiH2Cl2.", "about": "One reaction of two uncharged molecules in the gas. The first is a precursor for atomic layer or chemical vapour deposition, a fragment of one or the product of its earlier exchanges, and the other a co-reactant, etchant, by-product or radical that it may meet. Such reactions run where doses overlap, and are only analogues of those on a surface. The reaction was listed by rule, so the same pair may react faster in another way, and its molecules may never have been made. Each is taken as a monomer, though some, such as BH3 and many of Al's, dimerise. Formulas show which atoms are joined, and no multiple bonds.", "method": {"program": "PySCF 2.15.1, in Gaussian basis sets with density fitting. Elements beyond Kr have scalar-relativistic core potentials, and lighter ones no relativity.", "search": "The learned potential OrbMol-v2 searched each molecule's shapes, conformers and spins. It sought the path from random guesses with the bonds half made, and by drawing the free molecules together, and followed each saddle down on both sides. Isomers of one complex are taken to interconvert freely.", "structures": "The lowest few forms of each molecule and the lowest path's saddles were relaxed in ωB97X-D3(BJ), in def2-TZVP with def2-SVP on C and H. So were that path's intermediates, and the reactants' complex and the deepest one where the potential binds them by over 34 kJ/mol, in one whole spin. That functional also gave the harmonic vibrations (by finite differences), the dipoles, the Mayer bond orders and the Hirshfeld charges, whose free atoms are spherical, spin-restricted Hartree–Fock ones.", "energies": "Single points on those structures in def2-TZVPD, with no counterpoise correction. ωB97M-V is the main method, and each molecule has the spin that is lowest in it. Open shells are unrestricted, and so is a singlet saddle, pair's complex or molecule with a partly filled d shell, where ωB97X-D3(BJ) finds that lower. Those states were tested for stability only in that functional, from which the others start. The d⁰ molecules of Cr, Ru and Os were tested too, unless a doubt says otherwise, but are taken as open shells only where all four functionals prefer that by 8 kJ/mol or more, since exact exchange favours it. Other singlet molecules are restricted and untested. r²SCAN has no exact exchange, and usually puts barriers too low. Spin–orbit coupling is left out, but for the levels of free O, OH and halogen atoms, which are from separate first-order PBE0 runs in our DFT code.", "CCSD(T)": "On restricted Hartree–Fock orbitals with a frozen core, in def2-TZVPP, plus MP2's change on going to def2-QZVPP. It isn't extrapolated to a complete basis. Transition metals' outer s and p shells, and the d shells of Ga to Br and In to I, are correlated in these valence bases with no counterpoise correction, which overbinds their saddles and complexes (by up to 26 kJ/mol, or 39%, in a few tests in MP2).", "thermal_terms": "Ideal gases at 1 bar, of rigid rotors with unscaled harmonic vibrations, each in one conformer. The entropy of modes under about 100 cm⁻¹ is damped by Grimme's formula. All the methods share these terms.", "rates": "Transition-state theory from the free reactants over each saddle, with Eckart's tunnelling. That is in series with their meeting, as hard spheres 5 Å across, and with the products' parting, by detailed balance with such a meeting (or for a single product, with its falling apart at kT/h). They're forward rates, in the limit of high pressure, with any complex in a steady state. An error of 10 kJ/mol changes one eightfold at 300 °C. The shared entropies' error can be tenfold too, and isn't in the spread."}, "known_errors": ["Against measurements on small molecules, ωB97M-V missed three of our five marks. Its reaction enthalpies are off by 7 kJ/mol on average (8%) in 27 cases with no transition metal, which passed, and by 20 (24%) in 14 with one, which missed. Its 16 rates of abstraction are off threefold on average, which passed. Its 12 other rates are off twentyfold, and their changes between like cases by 106%, which missed. The worst are its only two of transition metals: Ti(NMe2)4 with NH3 is ten million times too slow, for no known reason, and Fe(CO)4 with H2, which changes spin, 20,000 times too fast. Its 20 activation energies are off by 7 kJ/mol (42%), which missed. In that order CCSD(T), which lacks that Ti case, is off by 6%, 16%, elevenfold, eightfold and 21%. Four more cases have no calculated rate. Nearly all the rates are of silanes and germanes, and none is of Mo, W, Ru, Rh or Ir, nor of an exchange between centres, a silylation, an addition to an oxo or a transfer of O.", "In 47 random cases with a rate, most of them small, a separate search from other random starts gave one over ten times higher in 1 (2%), by 300,000 times, and over ten times lower in 2.", "DFT refines only the potential's lowest saddle for a stage, unless that fails. "], "molecules": {"TaF5": {"spin": "singlet", "reacting_bonds": ["Ta–F 1.85 Å, order 1.07"], "charges_e": ["Ta +1.04"], "dipole_D": 0.01, "symmetry_number": 6}, "SiH2Cl2": {"spin": "singlet", "reacting_bonds": ["Si–H 1.47 Å, order 0.94"], "charges_e": ["Si +0.35"], "dipole_D": 1.23, "symmetry_number": 2}, "TaHF4": {"spin": "singlet", "reacting_bonds": ["Ta–H 1.75 Å, order 0.98"], "charges_e": ["Ta +0.94"], "dipole_D": 0.06, "symmetry_number": 2}, "SiHCl2F": {"spin": "singlet", "reacting_bonds": ["Si–F 1.59 Å, order 1.15"], "charges_e": ["Si +0.43"], "dipole_D": 1.05, "symmetry_number": 1}}, "reaction_enthalpy_at_298_K_kJ_mol": {"ωB97M-V": 24.9, "PW6B95-D3(BJ)": 27.3, "PBE0-D3(BJ)": 29.9, "r²SCAN-D4": 33.7, "CCSD(T)": 26.5, "range": "8.8 kJ/mol, 31% of their mean size", "signs": "agree"}, "of_which_zero_point_kJ_mol": 0.2, "reaction_entropy_at_298_K_J_mol_K": 14.6, "ωB97M-V_reaction_free_energy_at_1_bar_kJ_mol": {"100 °C": 19.4, "200 °C": 17.7, "300 °C": 16.0, "400 °C": 14.3}, "paths": [{"whole_spin": "singlet", "tries": 192, "path": "The lowest found. A lower one may exist.", "stages": [{"saddle_between": "the reactants' complex and the products' complex, by descents in DFT", "imaginary_mode_cm-1": "92i", "enthalpy_over_the_free_reactants_at_298_K_kJ_mol": {"ωB97M-V": 58.9, "PW6B95-D3(BJ)": 55.7, "PBE0-D3(BJ)": 59.4, "r²SCAN-D4": 56.2, "CCSD(T)": 60.2, "range": "4.5 kJ/mol, 8% of their mean size", "signs": "agree"}, "of_which_zero_point_kJ_mol": 6.1, "entropy_at_298_K_J_mol_K": -170.3, "parting": ["Ta–F 2.10 Å, order 0.44", "Si–H 1.66 Å, order 0.50"], "forming": ["Ta–H 1.90 Å, order 0.45", "Si–F 1.82 Å, order 0.60"], "other_bonds_between_the_two": ["Ta–Si 3.02 Å, order 0.16"], "charge_on_the_first_reactants_atoms_e": 0.03, "structure_Å": "Ta 0.00 0.00 0.00; F -0.99 0.19 1.84; F 0.58 -0.02 -1.75; F 0.69 1.71 0.30; F 1.25 -0.98 0.95; F -1.26 -1.35 -0.32; Cl -2.10 3.02 1.65; Si -2.51 1.06 1.30; H -3.14 0.49 2.50; H -1.60 1.02 -0.08; Cl -4.07 0.81 -0.02"}], "lowest_complexes_found": [{"what": "the reactants' complex", "enthalpy_over_the_free_reactants_at_298_K_kJ_mol": {"ωB97M-V": -32.1, "PW6B95-D3(BJ)": -30.5, "PBE0-D3(BJ)": -25.2, "r²SCAN-D4": -28.4, "range": "6.9 kJ/mol, 24% of their mean size", "signs": "agree"}, "entropy_at_298_K_J_mol_K": -147.8, "parting": ["Ta–F 1.90 Å, order 0.92", "Si–H 1.47 Å, order 0.95"], "forming": ["Ta–H 3.68 Å, order 0.00", "Si–F 2.79 Å, order 0.04"], "other_bonds_between_the_two": ["Ta–Cl 2.73 Å, order 0.31"], "charge_on_the_first_reactants_atoms_e": -0.19}]}], "rates": {"°C": [100, 200, 300, 400], "log10_rate_constant_cm3_per_molecule_and_s": {"ωB97M-V": [-23.6, -21.8, -20.6, -19.7], "PW6B95-D3(BJ)": [-23.2, -21.4, -20.3, -19.4], "PBE0-D3(BJ)": [-23.7, -21.8, -20.6, -19.7], "r²SCAN-D4": [-23.3, -21.5, -20.3, -19.5], "CCSD(T)": [-23.8, -21.9, -20.7, -19.8], "range": [0.6, 0.5, 0.4, 0.4]}, "ωB97M-V_log10_chance_per_collision": [-14.0, -12.2, -11.1, -10.2], "ωB97M-V_limited_at_300_°C_by": "a saddle", "ωB97M-V_tunnelling_factor_at_the_highest_saddle": [1.0, 1.0, 1.0, 1.0]}, "run_times": ["search over shapes, conformers and spins, with the learned potential OrbMol-v2, 4 runs (5 to 6 atoms): 12 to 38 s each on 4 vCPUs (AMD EPYC, Intel Xeon).", "ωB97X-D3(BJ) relaxations and vibrations, and single points in four functionals, in PySCF, 2 runs (6 atoms): 101 to 149 s each on 8 vCPUs (AMD EPYC).", "ωB97X-D3(BJ) relaxations and vibrations, and single points in four functionals, in PySCF, 2 runs (5 atoms): 66 to 121 s each on 4 vCPUs (AMD EPYC, Intel Xeon).", "search for a reaction's path, with the learned potential OrbMol-v2, 2 runs (11 atoms): 132 to 457 s each on 16 vCPUs (AMD EPYC, Intel Xeon).", "ωB97X-D3(BJ) saddle search and vibrations, and single points in four functionals, in PySCF (11 atoms): 1,697 s on 16 vCPUs (Intel Xeon).", "ωB97X-D3(BJ) relaxation of a complex, its vibrations, and single points in four functionals, in PySCF (11 atoms): 766 s on 16 vCPUs (Intel Xeon).", "CCSD(T) in a triple-zeta basis, and MP2 in that and a quadruple-zeta one, in PySCF (11 atoms): 2,693 s on 32 vCPUs (Intel Xeon).", "CCSD(T) in a triple-zeta basis, and MP2 in that and a quadruple-zeta one, in PySCF, 2 runs (6 atoms): 172 to 641 s each on 8 vCPUs (AMD EPYC).", "CCSD(T) in a triple-zeta basis, and MP2 in that and a quadruple-zeta one, in PySCF, 2 runs (5 atoms): 63 to 154 s each on 4 vCPUs (AMD EPYC)."]}